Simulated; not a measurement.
{"material": "R-3m Ti₅Al₂C₃(0001) on F-43m BAs(110)", "family": "metals on semiconductors and insulators", "design": {"substrate": "BAs", "film": "Ti5Al2C3", "fit": 1}, "method": "One abrupt interface between two stoichiometric slabs in vacuum, at 0 K, with the film strained to the substrate. Indices are on the axes of each space group's standard setting. Each crystal was relaxed beforehand in r²SCAN+rVV10 in VASP. The learned potential PET-MAD ranked its faces and endings, and with D3 chose the arrangement, and but for magnetic metals and some other magnets set the film's thinning and inner displacements and each slab's far face, which DFT holds as they are. r²SCAN+rVV10 in our DFT code (PAW, 480 eV, dipole correction) relaxed up to 6 Å on each side of the interface, and the same atoms of each slab alone, for up to three pairs of endings. The values are those of the pair with the highest work of separation less the cost of its two cuts, which is the potential's less what the bare slabs gain in DFT. Band edges are those of the unstrained bulk crystals in HSE06, plus any spin–orbit shift from r²SCAN in VASP, lined up by the atoms' potentials in each slab's middle, and followed to the interface along any field there.", "check_against_measurements": {"summary": "The barriers were compared with published measurements on 249 pairs, whatever face was measured and with a pair's two barriers related by its measured gap, and were 0.45 eV off for electrons and 0.53 for holes (root mean square), with the largest misses on wide gaps. Their differences between two substrates under one metal beat predicting none, though for electrons only narrowly without the gaps of over 5 eV, but those between two metals on one substrate didn't: they were 0.44 eV off against 0.38, though 70% of those measured at 0.2 eV or more had the right sign. The works were compared with those of 62 pairs, mostly from liquid drops on ceramics or glass and then raised by 28% (the median by which the solid metals' calculated surface energies exceed their liquids' measured surface tensions), and were 0.76 J/m² too high on average, most of all on nitrides, SiC and diamond, and their differences were worse than predicting none (1.04 against 0.54 J/m²). The dipole is unchecked. Where two metals' barriers were calculated to differ by 0.65 eV or more, the measured difference was typically a third of that, so a ranking of metals is the calculation's, and may not hold in real contacts. The 25 electron barriers that were calculated at 0.6 eV or less, with 1.5 eV or more for holes, were 0.5 eV too low on average. About a fifth of the library was added after this comparison: most of its magnets, ordered alloys and semimetals, every crystal of over 24 atoms, and those with Pr, Nd or a noble gas. Eleven electron barriers with those metals, seven of them Cr's, were then 0.77 eV off, or 0.43 without Cr on BN, which was 2.2 eV too low. Three more were stopped unfinished.", "properties": {"electron barrier": {"bar": "missed, with an error in a change of substrate of 0.63 eV, against a bar of 0.40 and 1.31 for predicting no change", "least_change_taken_as_resolved": "0.65 eV"}, "hole barrier": {"bar": "missed, with an error in a change of substrate of 0.80 eV, against a bar of 0.40 and 1.71 for predicting no change", "least_change_taken_as_resolved": "0.8 eV"}}, "failed": {"a barrier's change between two metals on one substrate": "an error of 0.44 eV, against a bar of 0.40 and 0.38 for predicting no change", "work of separation": "an error in a change of 1.04 J/m², against a bar of 0.45 and 0.54 for predicting no change"}}, "known_limit": "Against measurements of liquid metals on crystals with a gap, this method's works of separation did worse than predicting no change. They are those of ideal, clean faces, and can be many times the measured ones, above all on diamond, SiC and nitrides. Our DFT code often warns that a k-mesh, which is shifted off Γ, lacks the crystal's symmetry. For 107 bulk crystals with that warning, the HSE06 gaps were within 0.1 eV of VASP's. Its effect on the slabs is untested.", "warnings": ["Nothing tests how far the two crystals would react in time, or whether this interface could be grown. Other faces, endings or oxygen contents can give very different values."], "caution": "Some of these results are doubtful; see the notes after them.", "substrate": {"formula": "BAs", "space_group": "F-43m", "lattice_lengths_A": [4.78, 4.78, 4.78], "face": "(110)", "cells_in_the_ending": 1, "outer_planes_before_relaxing": "BAs, BAs at 1.7 Å", "on_the_relaxed_bare_face": "each element's outermost atom lies at a depth of 0.0 Å for As and 0.5 Å for B", "hse06_gap_eV": 1.75, "r2scan_rvv10_gap_without_spin_orbit_coupling_eV": 1.34, "spin_orbit_coupling_included": true, "bare_ionisation_energy_eV": 5.45, "bare_electron_affinity_eV": 3.69}, "film": {"formula": "Ti5Al2C3", "space_group": "R-3m", "lattice_lengths_A": [3.061, 3.061, 48.44], "face": "(0001)", "cells_in_the_ending": 1, "outer_planes_before_relaxing": "Ti, C at 1.1 Å, Ti at 2.4 Å", "on_the_relaxed_bare_face": "each element's outermost atom lies at a depth of 0.0 Å for Ti, 1.0 Å for C and 7.0 Å for Al", "note": "The lattice lengths are the unstrained crystal's, and the bare levels the strained film's.", "bare_work_function_eV": 4.82}, "fit": "10 cells of Ti₅Al₂C₃(0001) on 5 of BAs(110), with [4-510] along [1-11], in 80.8 Å² and 240 atoms; the film is strained by +4.5% and −4.7% in the plane and +0.4% along its normal", "values": {"electron_barrier_eV": 1.18, "hole_barrier_eV": 0.57, "work_of_separation_J_per_m2": 3.63, "shortest_distance_across_A": 2.21, "interface_dipole_eV": -0.06}, "standard_errors": {}, "definitions": {"electron_barrier_eV": "The substrate's conduction edge less the Fermi level.", "hole_barrier_eV": "The Fermi level less the substrate's valence edge.", "work_of_separation_J_per_m2": "The energy to part the interface into two relaxed slabs, with the film still strained.", "shortest_distance_across_A": "The shortest distance between an atom of the substrate and one of the film.", "interface_dipole_eV": "How far joining raises the film's levels against the substrate's, from where a common vacuum level puts them."}, "search": ["the learned potential PET-MAD, with D3's dispersion, relaxed 48 placings of 3 pairs of endings, and has a work of separation of 4.03 J/m² for this one", "BAs ends, before relaxing and in one cell of its face, in BAs, BAs at 1.7 Å", "Ti₅Al₂C₃ ends, before relaxing and in one cell of its face, in Ti, C at 1.1 Å, Ti at 2.4 Å"], "other_endings": [], "bonding": "shortest distance across 2.21 Å (Ti–B, the film's atom first); contacts within 1.17 times their covalent radii and 0.7 Å of both atoms' shortest: Ti–B 12.4 per nm² at 2.21–2.79 Å, Ti–As 14.9 per nm² at 2.40–3.08 Å", "structure": {"cell_A": [[-6.761, 4.78, 0.0], [-3.38, -9.561, 0.0], [0.0, 0.0, 51.2]], "symbols": "B As B As B As B As B As B As B As B As B As B As B As B As B As B As B As B As B As B As B As B As B As B As B As B As B As B As B As B As B As B As B As B As B As B As B As B As B As B As B As B As B As B As B As B As B As B As B As B As B As B As B As B As B As B As B As B As B As B As B As B As B As B As B As B As B As B As B As B As B As B As Al Ti C Ti Al Ti C Ti C Ti Al Ti C Ti Al Ti C Ti C Ti Al Ti C Ti Al Ti C Ti C Ti Al Ti C Ti Al Ti C Ti C Ti Al Ti C Ti Al Ti C Ti C Ti Al Ti C Ti Al Ti C Ti C Ti Al Ti C Ti Al Ti C Ti C Ti Al Ti C Ti Al Ti C Ti C Ti Al Ti C Ti Al Ti C Ti C Ti Al Ti C Ti Al Ti C Ti C Ti", "substrate_atoms": 140, "positions_from_the_learned_potential_A": [[-5.07, -2.66, 7.12], [-6.76, -3.66, 6.59], [-6.76, -0.0, 8.42], [-5.07, -1.17, 8.43], [-5.07, -2.4, 10.13], [-6.76, -3.59, 10.12], [-6.76, -4.78, 11.81], [-5.07, -1.2, 11.81], [-5.07, -2.39, 13.5], [-6.76, -3.59, 13.5], [-6.76, -4.78, 15.19], [-5.07, -1.2, 15.19], [-5.07, -2.39, 16.88], [-6.76, -3.59, 16.88], [-6.76, -0.0, 18.57], [-5.07, -1.2, 18.57], [-5.07, -2.39, 20.26], [-6.76, -3.59, 20.26], [-6.76, -4.78, 21.95], [-5.07, -1.2, 21.95], [-5.07, -2.39, 23.64], [-6.76, -3.59, 23.64], [-6.78, -4.81, 25.31], [-5.06, -1.2, 25.3], [-5.05, -2.49, 26.9], [-6.75, -3.62, 27.0], [-6.72, -4.65, 28.79], [-5.05, -1.36, 28.53], [-5.07, 2.12, 7.12], [-6.76, 1.12, 6.59], [-6.76, 4.78, 8.42], [-8.45, -5.95, 8.43], [-5.07, 2.38, 10.13], [-6.76, 1.19, 10.12], [-6.76, -0.0, 11.81], [-5.07, 3.59, 11.81], [-5.07, 2.39, 13.5], [-6.76, 1.2, 13.5], [-6.76, -0.0, 15.19], [-5.07, 3.59, 15.19], [-5.07, 2.39, 16.88], [-6.76, 1.2, 16.88], [-6.76, 4.78, 18.57], [-5.07, 3.59, 18.57], [-5.07, 2.39, 20.26], [-6.76, 1.2, 20.26], [-6.76, -0.0, 21.95], [-5.07, 3.59, 21.95], [-5.07, 2.39, 23.64], [-6.76, 1.2, 23.64], [-6.75, 0.01, 25.35], [-5.09, 3.58, 25.32], [-5.1, 2.41, 27.02], [-6.75, 1.18, 27.11], [-6.72, -0.04, 28.82], [-8.49, -5.9, 28.71], [-1.69, -2.66, 7.12], [-3.38, -3.66, 6.59], [-3.38, -0.0, 8.42], [-1.69, -1.17, 8.43], [-1.69, -2.4, 10.13], [-3.38, -3.59, 10.12], [-3.38, -4.78, 11.81], [-1.69, -1.2, 11.81], [-1.69, -2.39, 13.5], [-3.38, -3.59, 13.5], [-3.38, -4.78, 15.19], [-1.69, -1.2, 15.19], [-1.69, -2.39, 16.88], [-3.38, -3.59, 16.88], [-3.38, -0.0, 18.57], [-1.69, -1.2, 18.57], [-1.69, -2.39, 20.26], [-3.38, -3.59, 20.26], [-3.38, -4.78, 21.95], [-1.69, -1.2, 21.95], [-1.69, -2.39, 23.64], [-3.38, -3.59, 23.64], [-3.36, -4.79, 25.34], [-1.7, -1.21, 25.34], [-1.68, -2.4, 27.04], [-3.34, -3.65, 27.1], [-3.32, -4.88, 28.86], [-1.64, -1.02, 28.68], [-5.07, -7.44, 7.12], [-3.38, 1.12, 6.59], [-6.76, -4.79, 8.42], [-5.07, -5.95, 8.43], [-5.07, -7.18, 10.13], [-3.38, 1.19, 10.12], [-3.38, -0.0, 11.81], [-5.07, -5.98, 11.81], [-5.07, -7.17, 13.5], [-3.38, 1.2, 13.5], [-3.38, -0.0, 15.19], [-5.07, -5.98, 15.19], [-5.07, -7.17, 16.88], [-3.38, 1.2, 16.88], [-6.76, -4.78, 18.57], [-5.07, -5.98, 18.57], [-5.07, -7.17, 20.26], [-3.38, 1.2, 20.26], [-3.38, -0.0, 21.95], [-5.07, -5.98, 21.95], [-5.07, -7.17, 23.64], [-3.38, 1.2, 23.64], [-3.39, -0.0, 25.34], [-5.08, -5.96, 25.3], [-5.11, -7.17, 26.94], [-3.43, 1.21, 27.04], [-3.51, 0.01, 28.72], [-5.14, -6.06, 28.68], [-8.45, -2.66, 7.12], [-3.38, -8.44, 6.59], [-3.38, -4.79, 8.42], [-8.45, -1.17, 8.43], [-8.45, -2.4, 10.13], [-3.38, -8.37, 10.12], [0.0, 0.0, 11.81], [-8.45, -1.2, 11.81], [-8.45, -2.39, 13.5], [-3.38, -8.37, 13.5], [0.0, 0.0, 15.19], [-8.45, -1.2, 15.19], [-8.45, -2.39, 16.88], [-3.38, -8.37, 16.88], [-3.38, -4.78, 18.57], [-8.45, -1.2, 18.57], [-8.45, -2.39, 20.26], [-3.38, -8.37, 20.26], [0.0, 0.0, 21.95], [-8.45, -1.2, 21.95], [-8.45, -2.39, 23.64], [-3.38, -8.37, 23.64], [-0.01, -0.01, 25.3], [-8.42, -1.17, 25.29], [-8.42, -2.4, 26.91], [-3.38, -8.29, 26.92], [-3.36, -9.31, 28.61], [-8.42, -1.37, 28.65], [-2.67, -3.57, 44.61], [-3.95, -2.34, 42.38], [-4.52, -3.94, 41.22], [-2.72, -3.63, 40.07], [-3.98, -2.38, 37.82], [-2.73, -3.64, 35.53], [-4.52, -3.94, 34.45], [-3.98, -2.34, 33.16], [-2.76, -3.63, 31.89], [-4.51, -3.91, 30.7], [-6.39, 0.25, 44.61], [-7.67, 1.49, 42.38], [-8.24, -0.12, 41.22], [-6.44, 0.19, 40.07], [-7.7, 1.45, 37.82], [-6.45, 0.18, 35.53], [-8.24, -0.12, 34.46], [-7.67, 1.47, 33.17], [-6.45, 0.24, 31.94], [-8.23, -0.05, 30.8], [-8.76, -1.66, 44.61], [-3.27, -5.2, 42.38], [-3.84, -6.81, 41.22], [-8.8, -1.72, 40.07], [-3.3, -5.25, 37.82], [-8.81, -1.73, 35.53], [-3.84, -6.81, 34.44], [-3.29, -5.22, 33.15], [-8.77, -1.69, 31.87], [-3.74, -6.78, 30.73], [-4.36, -8.35, 44.61], [-5.64, -7.12, 42.38], [-2.83, 0.84, 41.22], [-4.41, -8.41, 40.07], [-5.67, -7.16, 37.82], [-4.42, -8.42, 35.53], [-2.82, 0.85, 34.45], [-5.63, -7.12, 33.13], [-4.37, -8.38, 31.82], [-2.78, 0.87, 30.76], [-3.35, -0.7, 44.61], [-4.62, 0.53, 42.38], [-5.19, -1.08, 41.22], [-3.39, -0.77, 40.07], [-4.66, 0.49, 37.82], [-3.4, -0.77, 35.53], [-5.19, -1.07, 34.46], [-4.63, 0.55, 33.18], [-3.37, -0.71, 31.88], [-5.19, -0.94, 30.86], [-5.72, -2.62, 44.61], [-6.99, -1.38, 42.38], [-7.56, -2.99, 41.22], [-5.76, -2.68, 40.07], [-7.02, -1.42, 37.82], [-5.77, -2.69, 35.53], [-7.56, -2.99, 34.45], [-7.0, -1.39, 33.16], [-5.77, -2.64, 31.81], [-7.53, -2.95, 30.73], [-8.08, -4.53, 44.61], [-9.36, -3.29, 42.38], [-9.93, -4.9, 41.22], [-8.13, -4.59, 40.07], [-9.39, -3.33, 37.82], [-8.14, -4.6, 35.53], [-9.92, -4.9, 34.44], [-9.35, -3.3, 33.13], [-8.13, -4.55, 31.82], [-6.57, 4.63, 30.78], [-7.07, 3.12, 44.61], [-1.58, -0.42, 42.38], [-2.15, -2.03, 41.22], [-7.11, 3.06, 40.07], [-1.61, -0.47, 37.82], [-7.12, 3.05, 35.53], [-2.16, -2.03, 34.46], [-1.57, -0.42, 33.18], [-7.12, 3.03, 31.86], [-2.17, -2.02, 30.9], [-5.04, -5.48, 44.61], [-6.31, -4.25, 42.38], [-6.88, -5.86, 41.22], [-5.09, -5.55, 40.07], [-6.35, -4.29, 37.82], [-5.09, -5.55, 35.53], [-6.88, -5.85, 34.44], [-6.31, -4.25, 33.14], [-5.04, -5.51, 31.81], [-6.88, -5.8, 30.77], [-4.02, 2.16, 44.61], [-5.3, 3.4, 42.38], [-5.87, 1.79, 41.22], [-4.07, 2.1, 40.07], [-5.33, 3.36, 37.82], [-4.08, 2.09, 35.53], [-5.87, 1.8, 34.46], [-5.3, 3.39, 33.14], [-4.07, 2.1, 31.79], [-5.87, 1.78, 30.73]], "relaxed_positions_A": [[-5.07, -2.66, 7.12], [-6.76, -3.66, 6.59], [-6.76, -0.0, 8.42], [-5.07, -1.17, 8.43], [-5.07, -2.4, 10.13], [-6.76, -3.59, 10.12], [-6.76, -4.78, 11.81], [-5.07, -1.2, 11.81], [-5.07, -2.39, 13.5], [-6.76, -3.59, 13.5], [-6.76, -4.78, 15.19], [-5.07, -1.2, 15.19], [-5.07, -2.39, 16.88], [-6.76, -3.59, 16.88], [-6.76, 0.0, 18.57], [-5.07, -1.2, 18.57], [-5.07, -2.39, 20.26], [-6.76, -3.59, 20.26], [-6.76, -4.78, 21.95], [-5.07, -1.2, 21.95], [-5.07, -2.39, 23.64], [-6.76, -3.59, 23.64], [-6.77, -4.8, 25.32], [-5.06, -1.2, 25.31], [-5.05, -2.49, 26.92], [-6.76, -3.62, 27.01], [-6.73, -4.64, 28.82], [-5.05, -1.33, 28.52], [-5.07, 2.12, 7.12], [-6.76, 1.12, 6.59], [-6.76, 4.78, 8.42], [-8.45, -5.95, 8.43], [-5.07, 2.38, 10.13], [-6.76, 1.19, 10.12], [-6.76, 0.0, 11.81], [-5.07, 3.59, 11.81], [-5.07, 2.39, 13.5], [-6.76, 1.2, 13.5], [-6.76, 0.0, 15.19], [-5.07, 3.59, 15.19], [-5.07, 2.39, 16.88], [-6.76, 1.2, 16.88], [-6.76, 4.78, 18.57], [-5.07, 3.59, 18.57], [-5.07, 2.39, 20.26], [-6.76, 1.2, 20.26], [-6.76, 0.0, 21.95], [-5.07, 3.59, 21.95], [-5.07, 2.39, 23.64], [-6.76, 1.2, 23.64], [-6.75, 0.02, 25.35], [-5.09, 3.59, 25.32], [-5.1, 2.43, 27.03], [-6.75, 1.2, 27.11], [-6.7, -0.0, 28.83], [-8.5, -5.9, 28.73], [-1.69, -2.66, 7.12], [-3.38, -3.66, 6.59], [-3.38, -0.0, 8.42], [-1.69, -1.17, 8.43], [-1.69, -2.4, 10.13], [-3.38, -3.59, 10.12], [-3.38, -4.78, 11.81], [-1.69, -1.2, 11.81], [-1.69, -2.39, 13.5], [-3.38, -3.59, 13.5], [-3.38, -4.78, 15.19], [-1.69, -1.2, 15.19], [-1.69, -2.39, 16.88], [-3.38, -3.59, 16.88], [-3.38, 0.0, 18.57], [-1.69, -1.2, 18.57], [-1.69, -2.39, 20.26], [-3.38, -3.59, 20.26], [-3.38, -4.78, 21.95], [-1.69, -1.2, 21.95], [-1.69, -2.39, 23.64], [-3.38, -3.59, 23.64], [-3.36, -4.78, 25.35], [-1.7, -1.2, 25.35], [-1.68, -2.38, 27.06], [-3.34, -3.64, 27.1], [-3.29, -4.84, 28.87], [-1.65, -1.0, 28.7], [-5.07, -7.44, 7.12], [-3.38, 1.12, 6.59], [-6.76, -4.79, 8.42], [-5.07, -5.95, 8.43], [-5.07, -7.18, 10.13], [-3.38, 1.19, 10.12], [-3.38, 0.0, 11.81], [-5.07, -5.98, 11.81], [-5.07, -7.17, 13.5], [-3.38, 1.2, 13.5], [-3.38, 0.0, 15.19], [-5.07, -5.98, 15.19], [-5.07, -7.17, 16.88], [-3.38, 1.2, 16.88], [-6.76, -4.78, 18.57], [-5.07, -5.98, 18.57], [-5.07, -7.17, 20.26], [-3.38, 1.2, 20.26], [-3.38, 0.0, 21.95], [-5.07, -5.98, 21.95], [-5.07, -7.17, 23.64], [-3.38, 1.2, 23.64], [-3.39, 0.01, 25.35], [-5.08, -5.96, 25.31], [-5.1, -7.15, 26.97], [-3.43, 1.22, 27.05], [-3.52, 0.04, 28.74], [-5.12, -6.03, 28.7], [-8.45, -2.66, 7.12], [-3.38, -8.44, 6.59], [-3.38, -4.79, 8.42], [-8.45, -1.17, 8.43], [-8.45, -2.4, 10.13], [-3.38, -8.37, 10.12], [0.0, 0.0, 11.81], [-8.45, -1.2, 11.81], [-8.45, -2.39, 13.5], [-3.38, -8.37, 13.5], [0.0, 0.0, 15.19], [-8.45, -1.2, 15.19], [-8.45, -2.39, 16.88], [-3.38, -8.37, 16.88], [-3.38, -4.78, 18.57], [-8.45, -1.2, 18.57], [-8.45, -2.39, 20.26], [-3.38, -8.37, 20.26], [0.0, 0.0, 21.95], [-8.45, -1.2, 21.95], [-8.45, -2.39, 23.64], [-3.38, -8.37, 23.64], [-0.01, 0.01, 25.32], [-8.43, -1.17, 25.3], [-8.42, -2.4, 26.92], [-3.38, -8.29, 26.95], [-3.35, -9.27, 28.67], [-8.39, -1.35, 28.67], [-2.67, -3.6, 44.63], [-3.94, -2.36, 42.4], [-4.51, -3.97, 41.24], [-2.71, -3.66, 40.1], [-3.97, -2.41, 37.84], [-2.72, -3.67, 35.55], [-4.52, -3.97, 34.47], [-3.98, -2.37, 33.19], [-2.76, -3.66, 31.93], [-4.5, -3.94, 30.77], [-6.39, 0.22, 44.63], [-7.66, 1.46, 42.4], [-8.23, -0.15, 41.24], [-6.43, 0.16, 40.1], [-7.69, 1.42, 37.84], [-6.44, 0.15, 35.55], [-8.24, -0.15, 34.49], [-7.68, 1.44, 33.2], [-6.45, 0.2, 31.97], [-8.24, -0.09, 30.85], [-8.75, -1.69, 44.63], [-3.27, -5.23, 42.4], [-3.84, -6.84, 41.24], [-8.8, -1.75, 40.1], [-3.3, -5.27, 37.84], [-8.81, -1.76, 35.55], [-3.84, -6.85, 34.47], [-3.29, -5.25, 33.17], [-8.78, -1.72, 31.9], [-3.76, -6.83, 30.78], [-4.36, -8.38, 44.63], [-5.63, -7.14, 42.4], [-2.82, 0.81, 41.24], [-4.4, -8.44, 40.1], [-5.66, -7.19, 37.84], [-4.41, -8.45, 35.55], [-2.82, 0.81, 34.47], [-5.63, -7.15, 33.16], [-4.38, -8.42, 31.86], [-2.8, 0.83, 30.8], [-3.34, -0.73, 44.63], [-4.62, 0.5, 42.4], [-5.19, -1.1, 41.24], [-3.39, -0.79, 40.1], [-4.65, 0.46, 37.84], [-3.4, -0.8, 35.55], [-5.19, -1.1, 34.48], [-4.63, 0.52, 33.2], [-3.37, -0.76, 31.9], [-5.2, -0.98, 30.89], [-5.71, -2.64, 44.63], [-6.99, -1.41, 42.4], [-7.55, -3.02, 41.24], [-5.76, -2.71, 40.1], [-7.02, -1.45, 37.84], [-5.77, -2.71, 35.55], [-7.55, -3.02, 34.47], [-7.0, -1.42, 33.18], [-5.78, -2.67, 31.85], [-7.53, -3.01, 30.77], [-8.08, -4.56, 44.63], [-9.35, -3.32, 42.4], [-9.92, -4.93, 41.24], [-8.12, -4.62, 40.1], [-9.38, -3.36, 37.84], [-8.13, -4.63, 35.55], [-9.92, -4.93, 34.47], [-9.35, -3.34, 33.16], [-8.12, -4.59, 31.86], [-6.57, 4.62, 30.83], [-7.06, 3.09, 44.63], [-1.58, -0.45, 42.4], [-2.14, -2.06, 41.24], [-7.11, 3.03, 40.1], [-1.61, -0.49, 37.84], [-7.12, 3.02, 35.55], [-2.15, -2.06, 34.48], [-1.58, -0.46, 33.2], [-7.13, 3.01, 31.89], [-2.17, -2.07, 30.91], [-5.03, -5.51, 44.63], [-6.31, -4.28, 42.4], [-6.88, -5.88, 41.24], [-5.08, -5.57, 40.1], [-6.34, -4.32, 37.84], [-5.09, -5.58, 35.55], [-6.88, -5.89, 34.46], [-6.31, -4.29, 33.17], [-5.05, -5.55, 31.86], [-6.86, -5.85, 30.8], [-4.02, 2.14, 44.63], [-5.3, 3.37, 42.4], [-5.86, 1.76, 41.24], [-4.07, 2.07, 40.1], [-5.33, 3.33, 37.84], [-4.07, 2.07, 35.55], [-5.86, 1.77, 34.48], [-5.3, 3.35, 33.17], [-4.08, 2.07, 31.83], [-5.89, 1.74, 30.78]], "largest_force_eV_per_A": 0.023}, "notes_on_the_results": {"warnings": ["Alone, the slab of BAs has states deep in its gap, as a face that isn't fully reconstructed does. Its bare levels, the dipole and the work may therefore be far from a real surface's, and so may the line-up where the crystals hardly bond."]}, "run_times": ["structure search with the learned potential PET-MAD and D3 (240 atoms): 605 s on 16 vCPUs (AMD EPYC).", "r²SCAN+rVV10 potentials and edges of a bulk crystal in our DFT code (2 atoms): 4 s on 16 vCPUs (AMD EPYC).", "HSE06 band edges of a bulk crystal in our DFT code (2 atoms): 8 s on 16 vCPUs (Intel Xeon).", "r²SCAN+rVV10 relaxation of a slab in our DFT code, 3 runs (100 to 240 atoms): 37 to 732 s each on 16 vCPUs (AMD EPYC, Intel Xeon).", "r²SCAN+rVV10 single point of a slab in our DFT code (240 atoms): 593 s on 60 vCPUs (Intel Xeon).", "r²SCAN+rVV10 single point of a slab in our DFT code, 2 runs (100 to 140 atoms): 36 to 162 s each on 16 vCPUs (AMD EPYC)."]}